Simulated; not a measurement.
{"title": "Diffusion of Pt through NbC, as an interstitial", "series": ["Guests in NbC, between the sites", "Pt in conducting carbides, between the sites"], "method": "Plane-wave PAW DFT in our DFT code, in a neutral periodic cell of the ideal crystal, of fixed size, at 0 K, with no zero-point energy or spin–orbit coupling. The learned potential PET-OMat-S 1.0 proposed starting structures, and gives none of the values. r²SCAN relaxed them with quicker settings: a 2×2×2 k-mesh, a smearing of 0.2 eV, coarser grids, larger cores for a host's late metals, and plane waves that fade out around 390 eV. r²SCAN's energies are single points at those structures, on a 5×5×5 mesh (interpolated from a coarser one) with that cutoff at 570 eV and a search for lower electronic and magnetic states, and are extrapolated from a smearing of 0.1 eV to none. PBEsol, RPBE and optB86b-vdW gave single points on the coarse mesh, with spin only where r²SCAN has moments and with those structures stretched to each one's own lattice, and take r²SCAN's correction for the mesh.", "search": "The potential found 9 forms and tried 59 paths between them. r²SCAN then made 12 relaxations, screened the saddles that could matter by single points, and made 5 climbing-image elastic bands, from bent starts. No saddle's vibrations were calculated. The search lets the guest push out a host atom that stays near, but adds no other defect to the ideal crystal. This is diffusion through the perfect lattice, while in a real film grain boundaries are often much faster.", "definitions": "The migration barrier is the highest saddle of the lowest path found on which the guest can travel without end, over the defect's lowest form. The highest saddle over the guest's own element is the solution energy plus the barrier. The guest comes from face-centred cubic Pt. The host's formation energy takes its carbon from diamond. A relaxation volume is by how much the defect would swell a free crystal, and directions are on the conventional cell's three axes.", "known_errors": "Interstitials' barriers in compounds haven't been checked against measurements. In tests, a final mesh 1.6 times as dense moved 9 barriers by 0.01 eV on average (0.4% of their size, and 0.03 eV at most), and 21 vacancies' formation energies by 0.03 eV on average (1.4% of their size, and 0.13 eV at most). Cells of twice the size moved 14 barriers by 0.09 eV on average (3.0% of their size, and 0.39 eV at most), and 12 vacancies' formation energies by 0.07 eV on average (2.3% of their size, and 0.29 eV at most). VASP in our DFT code's place moved 7 barriers by 0.01 eV on average (0.3% of their size, and 0.02 eV at most), and 4 vacancies' formation energies by 0.01 eV on average (0.3% of their size, and 0.02 eV at most). The search can miss a lower path or form. Of 53 routes that a test searched again, twice as hard and with other potentials, 4 ended with a saddle or a resting form over 0.1 eV lower, and 2 with one that much higher, by up to 23% of the barrier. ", "host": {"name": "NbC", "structure": "rock salt", "space_group": "Fm-3m (225)", "r²SCAN lattice constants, Å": [4.482, 4.482, 4.482], "r²SCAN bulk modulus, GPa": 311, "supercell": "128 sites, at least 12.68 Å from their images", "formation energy, eV per atom": {"r²SCAN": -0.69, "PBEsol": -0.63, "RPBE": -0.61, "optB86b-vdW": -0.65}, "r²SCAN mean Bader charges, e": {"Nb": 1.85, "C": -1.85}, "r²SCAN chemical potentials, in eV from the pure elements'": {"Nb-rich (where C vacancies cost nothing)": {"Nb": -1.32, "C": -0.06}, "C-rich": {"Nb": -1.38, "C": 0.0}}}, "values": {"migration barrier, eV": {"r²SCAN": 2.89, "PBEsol": 3.39, "RPBE": 3.03, "optB86b-vdW": 3.15}, "solution energy, eV": {"r²SCAN": 7.26, "PBEsol": 7.18, "RPBE": 7.02, "optB86b-vdW": 7.23}, "highest saddle over the guest's own element, eV": {"r²SCAN": 10.15, "PBEsol": 10.57, "RPBE": 10.05, "optB86b-vdW": 10.38}, "directions": "That barrier is for travel in all three dimensions.", "with the guest never resting on a host atom's site": {"lowest such form over the lowest of all, eV": {"r²SCAN": 0.95, "PBEsol": 1.43, "RPBE": 1.13, "optB86b-vdW": 1.28}, "migration barrier from that form, eV": {"r²SCAN": 1.94, "PBEsol": 1.96, "RPBE": 1.9, "optB86b-vdW": 1.87}}, "agreement": "r²SCAN, PBEsol, RPBE and optB86b-vdW put the migration barrier from 2.89 to 3.39 eV, a spread of 17% of r²SCAN's value."}, "rates": {"about": "Each is log₁₀ of a rate in s⁻¹, as ν exp(−E/kT) with that functional's energy. ν is 2.9 THz, the frequency in a sine-shaped well of the limiting hop's r²SCAN height, length and mass. That leaves out the entropy and the number of equivalent hops, which can add two or more decades, and an error of 0.1 eV is 0.75 decades at 400 °C.", "one interstitial's passages over the highest saddle": {"100 °C": {"r²SCAN": -26.5, "PBEsol": -33.3, "RPBE": -28.5, "optB86b-vdW": -30.1}, "400 °C": {"r²SCAN": -9.1, "PBEsol": -12.9, "RPBE": -10.2, "optB86b-vdW": -11.1}, "800 °C": {"r²SCAN": -1.1, "PBEsol": -3.4, "RPBE": -1.8, "optB86b-vdW": -2.3}}}, "the lowest form, in r²SCAN": {"form": "The guest is on a site of C, 0.07 Å from its centre. An atom of C (2.1 Å from the guest) lies off the sites, 1.5 Å from an atom of C.", "guest's nearest atoms' distances, Å": {"C": [2.12], "Nb": [2.48, 2.49, 2.5, 2.51, 2.53, 2.56]}, "guest's Bader charge, e": -1.1, "guest's Bader volume, Å³": 17.7, "guest's moment, μB": 0.0, "relaxation volume, Å³": 21.9, "atoms around the guest (x y z from it, Å)": "C -1.55 -1.03 1.02; Nb 0.10 2.48 -0.03; Nb 0.10 0.01 -2.49; Nb 0.13 -0.06 2.50; Nb 0.15 -2.50 0.01; Nb 2.53 0.01 -0.02; Nb -2.54 0.25 -0.25; C -2.17 -2.08 0.14; C -2.18 -0.14 2.07; C 0.06 2.23 2.24; C 0.06 -2.25 -2.24; C 0.08 2.26 -2.27; C -2.21 2.33 -0.04; C -2.21 0.03 -2.34; C 2.32 -0.01 2.25; C 2.32 2.25 -0.01; C 2.32 0.00 -2.27; C 2.33 -2.26 0.00; C 0.13 -2.34 2.33"}, "the highest saddle, in r²SCAN": {"on a hop in which": "the guest moves 2.24 Å", "guest's nearest atoms' distances, Å": {"C": [1.96, 1.96], "Nb": [2.24, 2.35]}, "guest's Bader charge, e": -0.41, "guest's Bader volume, Å³": 14.7, "guest's moment, μB": 0.0, "relaxation volume, Å³": 26.9, "atoms around the guest (x y z from it, Å)": "C 1.23 1.52 0.01; C -1.52 -1.23 -0.02; Nb 1.59 -1.59 -0.01; Nb -1.66 1.66 -0.01; C 1.10 -1.10 2.22; C 1.10 -1.10 -2.23; Nb 1.05 1.27 2.22; Nb -1.26 -1.05 2.23; Nb -1.27 -1.05 -2.23; Nb 1.05 1.26 -2.24; C -1.28 1.29 2.23; C -1.29 1.28 -2.24"}, "path": {"about": "Energies here are r²SCAN's with the quicker settings, over form A, which is the lowest with the final ones. These hops can be repeated without end, and each round advances the guest by 2.24 Å along [1 0 0] on average.", "forms": {"A": {"energy, eV": 0.0, "form": "The guest is on a site of C, 0.07 Å from its centre. An atom of C (2.1 Å from the guest) lies off the sites, 1.5 Å from an atom of C."}, "B": {"energy, eV": 1.08, "form": "The guest lies off the sites, 1.93 Å from the nearest."}}, "hops": [{"from": "B", "to": "B", "in which": "the guest moves 2.24 Å", "top, eV": 2.8}]}, "notes_on_the_results": {"doubts": ["In PBEsol and RPBE, unlike r²SCAN, this ideal crystal would gain by forming vacancies or its elements at any chemical potentials, so they have no values at the limits. In PBEsol that may come only from a slight distortion of the perfect supercell."]}, "run_times": ["r²SCAN relaxation of the perfect supercell, in our DFT code (128 atoms): 99 s on 16 vCPUs (AMD EPYC).", "r²SCAN single points at the full cutoff, on the fine mesh with a search for lower electronic states, and on the coarse mesh, in our DFT code, 4 runs (128 to 129 atoms): 38 to 47 s each on one H100.", "single points in PBEsol, RPBE, optB86b-vdW, in our DFT code, 2 runs (128 to 129 atoms): 15 to 22 s each on one H100.", "relaxations of a reference crystal or molecule in each functional, in our DFT code, 8 runs (1 to 8 atoms): 7 to 19 s each on 8 vCPUs (AMD EPYC, AMD EPYC 9755).", "a search for forms and paths with the learned potential PET-OMat-S 1.0, which only proposes structures (129 atoms): 926 s on 8 vCPUs (Intel Xeon).", "a stretch of the search for the lowest path, which is many r²SCAN relaxations and elastic bands, in our DFT code (129 atoms): 201 s on one H100."]}